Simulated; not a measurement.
{"series": "Ordered monolayers: R = dodecyl; bare Mo(110); 3.58 molecules per nm²", "what_changes": "the head", "about": "These values are gathered from the members' own records, and the series may have further members that aren't given here. A pair of members is compared in the methods that have both. The methods disagree on it if two put it in opposite orders, each by more than any stated margin, and it's otherwise too close to tell if one is within that margin. Signs are counted likewise. A percentage is null where the mean size is within the margin. Agreement between methods doesn't show that they're right.", "quantities": [{"quantity": "the energy of the equation, per molecule, in eV", "methods_and_checks": ["Plane-wave PAW DFT in VASP 6.6.1, at 0 K with no vibrations. rev-vdW-DF2 relaxed the structures, and r²SCAN+rVV10, optB88-vdW and BEEF-vdW are single points on those. These calculations missed our marks against measured monolayers, as their changes of work function are off by 69 to 87%, mostly too negative, and their energies are unchecked. A second, harder search of 55 random layers found a packing over 0.1 eV lower for 3 of them, by up to 0.3 eV (16%). It moved their changes of work function, which depend strongly on the packing, by about 0.14 eV (12%) on average, and by up to 1.6 eV."], "members": [{"member": "R–COOH → RCOO* + ½ H₂", "note": "A carboxylate has bent over, and binds through its carbon too, with two single C–O bonds. Its dipole is unlike the upright form's.", "rev-vdW-DF2": -3.33, "r²SCAN+rVV10": -3.5, "optB88-vdW": -3.74, "BEEF-vdW": -2.58}, {"member": "R–C≡CH → RCC* + ½ H₂", "rev-vdW-DF2": -4.4, "r²SCAN+rVV10": -4.65, "optB88-vdW": -4.6, "BEEF-vdW": -3.82}, {"member": "R–NH₂ → RNH₂*", "rev-vdW-DF2": -2.08, "r²SCAN+rVV10": -2.17, "optB88-vdW": -2.47, "BEEF-vdW": -1.58}, {"member": "R–OH → RO* + ½ H₂", "rev-vdW-DF2": -2.66, "r²SCAN+rVV10": -2.76, "optB88-vdW": -3.1, "BEEF-vdW": -2.18}, {"member": "R–PO(OH)₂ → RPO₃* + H₂", "rev-vdW-DF2": -4.26, "r²SCAN+rVV10": -4.47, "optB88-vdW": -4.77, "BEEF-vdW": -3.75}, {"member": "R–PO(OH)₂ → RPO₃H* + ½ H₂", "rev-vdW-DF2": -3.6, "r²SCAN+rVV10": -3.82, "optB88-vdW": -4.11, "BEEF-vdW": -2.91}, {"member": "R–SH → RS* + ½ H₂", "rev-vdW-DF2": -3.47, "r²SCAN+rVV10": -3.62, "optB88-vdW": -3.78, "BEEF-vdW": -3.05}, {"member": "R–SO₃H → RSO₃* + ½ H₂", "rev-vdW-DF2": -3.38, "r²SCAN+rVV10": -3.61, "optB88-vdW": -3.87, "BEEF-vdW": -2.85}], "agreement": {"margin": 0.1, "all methods": {"on_each_member's_sign": {"agree": 8, "disagree": 0}, "on_each_pair's_order": {"agree": 22, "disagree": 2, "too_close_to_tell": 4}}, "r²SCAN+rVV10 against rev-vdW-DF2": {"on_each_member's_sign": {"agree": 8, "disagree": 0}, "on_each_pair's_order": {"agree": 26, "disagree": 0, "too_close_to_tell": 2}, "mean_difference": -0.177, "mean_absolute_difference_as_percent_of_the_mean_size": 5.2, "mean_absolute_difference_in_changes_between_members_as_percent_of_their_mean_size": 8.0}, "optB88-vdW against rev-vdW-DF2": {"on_each_member's_sign": {"agree": 8, "disagree": 0}, "on_each_pair's_order": {"agree": 24, "disagree": 1, "too_close_to_tell": 3}, "mean_difference": -0.407, "mean_absolute_difference_as_percent_of_the_mean_size": 12.0, "mean_absolute_difference_in_changes_between_members_as_percent_of_their_mean_size": 13.9}, "BEEF-vdW against rev-vdW-DF2": {"on_each_member's_sign": {"agree": 8, "disagree": 0}, "on_each_pair's_order": {"agree": 23, "disagree": 1, "too_close_to_tell": 4}, "mean_difference": 0.558, "mean_absolute_difference_as_percent_of_the_mean_size": 16.4, "mean_absolute_difference_in_changes_between_members_as_percent_of_their_mean_size": 14.4}}}, {"quantity": "the change of work function, in eV", "methods_and_checks": ["Plane-wave PAW DFT in VASP 6.6.1, at 0 K with no vibrations. rev-vdW-DF2 relaxed the structures, and r²SCAN+rVV10, optB88-vdW and BEEF-vdW are single points on those. These calculations missed our marks against measured monolayers, as their changes of work function are off by 69 to 87%, mostly too negative, and their energies are unchecked. A second, harder search of 55 random layers found a packing over 0.1 eV lower for 3 of them, by up to 0.3 eV (16%). It moved their changes of work function, which depend strongly on the packing, by about 0.14 eV (12%) on average, and by up to 1.6 eV."], "members": [{"member": "R–COOH → RCOO* + ½ H₂", "note": "A carboxylate has bent over, and binds through its carbon too, with two single C–O bonds. Its dipole is unlike the upright form's.", "rev-vdW-DF2": -0.93, "r²SCAN+rVV10": -1.0, "optB88-vdW": -0.87, "BEEF-vdW": -0.76}, {"member": "R–C≡CH → RCC* + ½ H₂", "rev-vdW-DF2": -0.85, "r²SCAN+rVV10": -0.89, "optB88-vdW": -0.82, "BEEF-vdW": -0.72}, {"member": "R–NH₂ → RNH₂*", "rev-vdW-DF2": -2.32, "r²SCAN+rVV10": -2.43, "optB88-vdW": -2.33, "BEEF-vdW": -2.28}, {"member": "R–OH → RO* + ½ H₂", "rev-vdW-DF2": -1.65, "r²SCAN+rVV10": -1.73, "optB88-vdW": -1.64, "BEEF-vdW": -1.56}, {"member": "R–PO(OH)₂ → RPO₃* + H₂", "rev-vdW-DF2": -1.87, "r²SCAN+rVV10": -1.93, "optB88-vdW": -1.82, "BEEF-vdW": -1.66}, {"member": "R–PO(OH)₂ → RPO₃H* + ½ H₂", "rev-vdW-DF2": -1.73, "r²SCAN+rVV10": -1.81, "optB88-vdW": -1.69, "BEEF-vdW": -1.6}, {"member": "R–SH → RS* + ½ H₂", "rev-vdW-DF2": -1.6, "r²SCAN+rVV10": -1.67, "optB88-vdW": -1.57, "BEEF-vdW": -1.46}, {"member": "R–SO₃H → RSO₃* + ½ H₂", "rev-vdW-DF2": -2.72, "r²SCAN+rVV10": -2.84, "optB88-vdW": -2.7, "BEEF-vdW": -2.57}], "agreement": {"margin": 0.3, "all methods": {"on_each_member's_sign": {"agree": 8, "disagree": 0}, "on_each_pair's_order": {"agree": 20, "disagree": 0, "too_close_to_tell": 8}}, "r²SCAN+rVV10 against rev-vdW-DF2": {"on_each_member's_sign": {"agree": 8, "disagree": 0}, "on_each_pair's_order": {"agree": 21, "disagree": 0, "too_close_to_tell": 7}, "mean_difference": -0.0787, "mean_absolute_difference_as_percent_of_the_mean_size": 4.6, "mean_absolute_difference_in_changes_between_members_as_percent_of_their_mean_size": 4.1}, "optB88-vdW against rev-vdW-DF2": {"on_each_member's_sign": {"agree": 8, "disagree": 0}, "on_each_pair's_order": {"agree": 21, "disagree": 0, "too_close_to_tell": 7}, "mean_difference": 0.0287, "mean_absolute_difference_as_percent_of_the_mean_size": 1.8, "mean_absolute_difference_in_changes_between_members_as_percent_of_their_mean_size": 3.6}, "BEEF-vdW against rev-vdW-DF2": {"on_each_member's_sign": {"agree": 8, "disagree": 0}, "on_each_pair's_order": {"agree": 20, "disagree": 0, "too_close_to_tell": 8}, "mean_difference": 0.133, "mean_absolute_difference_as_percent_of_the_mean_size": 7.8, "mean_absolute_difference_in_changes_between_members_as_percent_of_their_mean_size": 7.9}}}]}